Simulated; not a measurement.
{"series": "Diffusion of Al in place of Si, with one Si vacancy, along interfaces of MoSi2 (C11b)", "what_changes": "the liner or cap", "about": "These values are gathered from the members' own records, and the series may have further members that aren't given here. A pair of members is compared in the methods that have both. The methods disagree on it if two put it in opposite orders, each by more than any stated margin, and it's otherwise too close to tell if one is within that margin. Signs are counted likewise. A percentage is null where the mean size is within the margin. Agreement between methods doesn't show that they're right.", "quantities": [{"quantity": "migration barrier in the easiest direction, in eV", "methods_and_checks": ["r²SCAN forms and saddles in the DFT code, from a learned potential's search, with the other methods as single points on those structures, scaled to their own lattices. They're at 0 K, with one defect in a small periodic cell. Each migration barrier counts from the lowest state in its own cell, so an interface that binds the mover can have a higher one than the crystal and still carry more. A migration barrier leaves out the cost of forming the defect. Antisites weren't sought beside a guest, while one of the host's own defects stands for any small group that was found with that atom less or more. Guests weren't tried inside the liner or cap. This sort missed its lab check, of activation energies along wires' interfaces. Differences between liners or caps were off by 0.39 eV, or 128% of their measured size. Real liners and caps are often amorphous, and ours are crystals."], "members": [{"member": "coincidence interface of tetragonal MoSi2(110) with N-terminated TiN(111)", "r²SCAN": 1.47, "PBEsol": 1.44, "RPBE": 1.38}, {"member": "coincidence interface of tetragonal MoSi2(110) with O-terminated α-quartz SiO2(0001)", "note": "For Al in place of Si, with one Si vacancy, at the interface: the final single point at its highest point along [-111] is magnetic, which lowers it by 0.05 eV in r²SCAN, and it wasn't relaxed in that state. The clean interface already has Mo on a site of the crystal's Si (1.3 Å from the plane). Sites here are named by their atoms in the clean cell. So a guest or vacancy in such an atom's place is really on the other sublattice, and its binding includes that antisite's removal, while the other element in its place restores the crystal's order.", "r²SCAN": 3.61, "PBEsol": 3.52, "RPBE": 3.3}, {"member": "coincidence interface of tetragonal MoSi2(110) with Si-terminated 3C-SiC(111)", "r²SCAN": 1.63, "PBEsol": 1.53, "RPBE": 1.46}, {"member": "coincidence interface of tetragonal MoSi2(110) with Ta-terminated WC-type TaN(0001)", "r²SCAN": 2.05, "PBEsol": 2.06, "RPBE": 1.89}, {"member": "coincidence interface of tetragonal MoSi2(110) with Ti-terminated TiN(111)", "r²SCAN": 2.07, "PBEsol": 2.01, "RPBE": 1.9}, {"member": "coincidence interface of tetragonal MoSi2(110) with β-Si3N4(0001)", "r²SCAN": 2.44, "PBEsol": 2.11, "RPBE": 2.08}], "agreement": {"margin": 0.05, "all methods": {"on_each_member's_sign": {"agree": 6, "disagree": 0}, "on_each_pair's_order": {"agree": 13, "disagree": 0, "too_close_to_tell": 2}}, "PBEsol against r²SCAN": {"on_each_member's_sign": {"agree": 6, "disagree": 0}, "on_each_pair's_order": {"agree": 13, "disagree": 0, "too_close_to_tell": 2}, "mean_difference": -0.1, "mean_absolute_difference_as_percent_of_the_mean_size": 4.7, "mean_absolute_difference_in_changes_between_members_as_percent_of_their_mean_size": 14.8}, "RPBE against r²SCAN": {"on_each_member's_sign": {"agree": 6, "disagree": 0}, "on_each_pair's_order": {"agree": 14, "disagree": 0, "too_close_to_tell": 1}, "mean_difference": -0.21, "mean_absolute_difference_as_percent_of_the_mean_size": 9.5, "mean_absolute_difference_in_changes_between_members_as_percent_of_their_mean_size": 13.7}}}, {"quantity": "segregation energy of the lowest state, in eV (negative where it's bound)", "methods_and_checks": ["r²SCAN forms and saddles in the DFT code, from a learned potential's search, with the other methods as single points on those structures, scaled to their own lattices. They're at 0 K, with one defect in a small periodic cell. Each migration barrier counts from the lowest state in its own cell, so an interface that binds the mover can have a higher one than the crystal and still carry more. A migration barrier leaves out the cost of forming the defect. Antisites weren't sought beside a guest, while one of the host's own defects stands for any small group that was found with that atom less or more. Guests weren't tried inside the liner or cap. This sort missed its lab check, of activation energies along wires' interfaces. Differences between liners or caps were off by 0.39 eV, or 128% of their measured size. Real liners and caps are often amorphous, and ours are crystals. The perfect crystal's energy, from which a segregation energy counts, is corrected to a cell of 432 sites, by a method's own change there, or else by that of r²SCAN (or RPBE, for RPBE+D4). In MoSi2 and WSi2 a defect's energy can converge slowly with the cell's size. So a weak binding's sign may differ at a lower coverage. "], "members": [{"member": "coincidence interface of tetragonal MoSi2(110) with N-terminated TiN(111)", "r²SCAN": -1.88, "PBEsol": -1.52, "RPBE": -1.74}, {"member": "coincidence interface of tetragonal MoSi2(110) with O-terminated α-quartz SiO2(0001)", "note": "For Al in place of Si, with one Si vacancy, at the interface: the final single point at its highest point along [-111] is magnetic, which lowers it by 0.05 eV in r²SCAN, and it wasn't relaxed in that state. The clean interface already has Mo on a site of the crystal's Si (1.3 Å from the plane). Sites here are named by their atoms in the clean cell. So a guest or vacancy in such an atom's place is really on the other sublattice, and its binding includes that antisite's removal, while the other element in its place restores the crystal's order.", "r²SCAN": -2.04, "PBEsol": -2.02, "RPBE": -1.85}, {"member": "coincidence interface of tetragonal MoSi2(110) with Si-terminated 3C-SiC(111)", "r²SCAN": -0.85, "PBEsol": -0.64, "RPBE": -0.62}, {"member": "coincidence interface of tetragonal MoSi2(110) with Ta-terminated WC-type TaN(0001)", "r²SCAN": -1.54, "PBEsol": -1.47, "RPBE": -1.38}, {"member": "coincidence interface of tetragonal MoSi2(110) with Ti-terminated TiN(111)", "r²SCAN": -0.85, "PBEsol": -0.75, "RPBE": -0.73}, {"member": "coincidence interface of tetragonal MoSi2(110) with β-Si3N4(0001)", "r²SCAN": -0.51, "PBEsol": -0.27, "RPBE": -0.29}], "agreement": {"margin": 0.05, "all methods": {"on_each_member's_sign": {"agree": 6, "disagree": 0}, "on_each_pair's_order": {"agree": 13, "disagree": 0, "too_close_to_tell": 2}}, "PBEsol against r²SCAN": {"on_each_member's_sign": {"agree": 6, "disagree": 0}, "on_each_pair's_order": {"agree": 13, "disagree": 0, "too_close_to_tell": 2}, "mean_difference": 0.167, "mean_absolute_difference_as_percent_of_the_mean_size": 13.0, "mean_absolute_difference_in_changes_between_members_as_percent_of_their_mean_size": 20.3}, "RPBE against r²SCAN": {"on_each_member's_sign": {"agree": 6, "disagree": 0}, "on_each_pair's_order": {"agree": 14, "disagree": 0, "too_close_to_tell": 1}, "mean_difference": 0.177, "mean_absolute_difference_as_percent_of_the_mean_size": 13.8, "mean_absolute_difference_in_changes_between_members_as_percent_of_their_mean_size": 7.2}}}, {"quantity": "migration barrier in the easiest direction less the perfect crystal's, in eV", "methods_and_checks": ["r²SCAN forms and saddles in the DFT code, from a learned potential's search, with the other methods as single points on those structures, scaled to their own lattices. They're at 0 K, with one defect in a small periodic cell. Each migration barrier counts from the lowest state in its own cell, so an interface that binds the mover can have a higher one than the crystal and still carry more. A migration barrier leaves out the cost of forming the defect. Antisites weren't sought beside a guest, while one of the host's own defects stands for any small group that was found with that atom less or more. Guests weren't tried inside the liner or cap. This sort missed its lab check, of activation energies along wires' interfaces. Differences between liners or caps were off by 0.39 eV, or 128% of their measured size. Real liners and caps are often amorphous, and ours are crystals."], "members": [{"member": "coincidence interface of tetragonal MoSi2(110) with N-terminated TiN(111)", "r²SCAN": 0.87, "PBEsol": 0.83, "RPBE": 0.82}, {"member": "coincidence interface of tetragonal MoSi2(110) with O-terminated α-quartz SiO2(0001)", "note": "For Al in place of Si, with one Si vacancy, at the interface: the final single point at its highest point along [-111] is magnetic, which lowers it by 0.05 eV in r²SCAN, and it wasn't relaxed in that state. The clean interface already has Mo on a site of the crystal's Si (1.3 Å from the plane). Sites here are named by their atoms in the clean cell. So a guest or vacancy in such an atom's place is really on the other sublattice, and its binding includes that antisite's removal, while the other element in its place restores the crystal's order.", "r²SCAN": 3.01, "PBEsol": 2.91, "RPBE": 2.74}, {"member": "coincidence interface of tetragonal MoSi2(110) with Si-terminated 3C-SiC(111)", "r²SCAN": 1.03, "PBEsol": 0.91, "RPBE": 0.9}, {"member": "coincidence interface of tetragonal MoSi2(110) with Ta-terminated WC-type TaN(0001)", "r²SCAN": 1.44, "PBEsol": 1.44, "RPBE": 1.34}, {"member": "coincidence interface of tetragonal MoSi2(110) with Ti-terminated TiN(111)", "r²SCAN": 1.47, "PBEsol": 1.39, "RPBE": 1.34}, {"member": "coincidence interface of tetragonal MoSi2(110) with β-Si3N4(0001)", "r²SCAN": 1.83, "PBEsol": 1.5, "RPBE": 1.52}], "agreement": {"margin": 0.05, "all methods": {"on_each_member's_sign": {"agree": 6, "disagree": 0}, "on_each_pair's_order": {"agree": 14, "disagree": 0, "too_close_to_tell": 1}}, "PBEsol against r²SCAN": {"on_each_member's_sign": {"agree": 6, "disagree": 0}, "on_each_pair's_order": {"agree": 14, "disagree": 0, "too_close_to_tell": 1}, "mean_difference": -0.112, "mean_absolute_difference_as_percent_of_the_mean_size": 6.9, "mean_absolute_difference_in_changes_between_members_as_percent_of_their_mean_size": 14.5}, "RPBE against r²SCAN": {"on_each_member's_sign": {"agree": 6, "disagree": 0}, "on_each_pair's_order": {"agree": 14, "disagree": 0, "too_close_to_tell": 1}, "mean_difference": -0.165, "mean_absolute_difference_as_percent_of_the_mean_size": 10.3, "mean_absolute_difference_in_changes_between_members_as_percent_of_their_mean_size": 13.8}}}, {"quantity": "activation energy of that mover's dilute flux in the easiest direction less the perfect crystal's, in eV (with the segregation energy counted)", "methods_and_checks": ["r²SCAN forms and saddles in the DFT code, from a learned potential's search, with the other methods as single points on those structures, scaled to their own lattices. They're at 0 K, with one defect in a small periodic cell. Each migration barrier counts from the lowest state in its own cell, so an interface that binds the mover can have a higher one than the crystal and still carry more. A migration barrier leaves out the cost of forming the defect. Antisites weren't sought beside a guest, while one of the host's own defects stands for any small group that was found with that atom less or more. Guests weren't tried inside the liner or cap. This sort missed its lab check, of activation energies along wires' interfaces. Differences between liners or caps were off by 0.39 eV, or 128% of their measured size. Real liners and caps are often amorphous, and ours are crystals. The perfect crystal's energy, from which a segregation energy counts, is corrected to a cell of 432 sites, by a method's own change there, or else by that of r²SCAN (or RPBE, for RPBE+D4). In MoSi2 and WSi2 a defect's energy can converge slowly with the cell's size. So a weak binding's sign may differ at a lower coverage. "], "members": [{"member": "coincidence interface of tetragonal MoSi2(110) with N-terminated TiN(111)", "r²SCAN": -1.01, "PBEsol": -0.7, "RPBE": -0.92}, {"member": "coincidence interface of tetragonal MoSi2(110) with O-terminated α-quartz SiO2(0001)", "note": "For Al in place of Si, with one Si vacancy, at the interface: the final single point at its highest point along [-111] is magnetic, which lowers it by 0.05 eV in r²SCAN, and it wasn't relaxed in that state. The clean interface already has Mo on a site of the crystal's Si (1.3 Å from the plane). Sites here are named by their atoms in the clean cell. So a guest or vacancy in such an atom's place is really on the other sublattice, and its binding includes that antisite's removal, while the other element in its place restores the crystal's order.", "r²SCAN": 0.97, "PBEsol": 0.88, "RPBE": 0.89}, {"member": "coincidence interface of tetragonal MoSi2(110) with Si-terminated 3C-SiC(111)", "r²SCAN": 0.17, "PBEsol": 0.27, "RPBE": 0.28}, {"member": "coincidence interface of tetragonal MoSi2(110) with Ta-terminated WC-type TaN(0001)", "r²SCAN": -0.09, "PBEsol": -0.03, "RPBE": -0.04}, {"member": "coincidence interface of tetragonal MoSi2(110) with Ti-terminated TiN(111)", "r²SCAN": 0.62, "PBEsol": 0.64, "RPBE": 0.61}, {"member": "coincidence interface of tetragonal MoSi2(110) with β-Si3N4(0001)", "r²SCAN": 1.32, "PBEsol": 1.23, "RPBE": 1.23}], "agreement": {"margin": 0.05, "all methods": {"on_each_member's_sign": {"agree": 5, "disagree": 0, "too_close_to_tell": 1}, "on_each_pair's_order": {"agree": 15, "disagree": 0}}, "PBEsol against r²SCAN": {"on_each_member's_sign": {"agree": 5, "disagree": 0, "too_close_to_tell": 1}, "on_each_pair's_order": {"agree": 15, "disagree": 0}, "mean_difference": 0.0517, "mean_absolute_difference_as_percent_of_the_mean_size": 16.0, "mean_absolute_difference_in_changes_between_members_as_percent_of_their_mean_size": 17.1}, "RPBE against r²SCAN": {"on_each_member's_sign": {"agree": 5, "disagree": 0, "too_close_to_tell": 1}, "on_each_pair's_order": {"agree": 15, "disagree": 0}, "mean_difference": 0.0117, "mean_absolute_difference_as_percent_of_the_mean_size": 10.3, "mean_absolute_difference_in_changes_between_members_as_percent_of_their_mean_size": 10.3}}}]}